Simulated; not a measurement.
{"formula": "Ra2NdPtO6", "space_group": "Fm-3m", "property": "band gap", "method": {"name": "HSE06, without phonons or spin–orbit coupling", "program": "our DFT code"}, "notes": ["HSE06 exaggerates a metal's splitting of the spins, and can make a half-metal of one that really has no such gap, or no moments.", "The calculation keeps the crystal's symmetry, so it could miss a gap that needs orbitals or charges to order, or atoms to pair.", "Spin–orbit coupling, which is left out, can open a gap in a partly filled 4d or 5d shell.", "The remaining notes are on the crystal's structure and ground state.", "Nearly all the compounds of Ra from which the hull is built are copies of like elements' compounds, so a missing competing phase is likelier than usual.", "Nd is calculated as trivalent, with its 4f electrons held in the core, so their moment and levels are left out. Its PAW file is pslibrary's, regenerated with an added f projector that was set by agreement with VASP.", "Without a U, r²SCAN can turn an insulating oxide or halide with moments into a metal.", "r²SCAN can give a metal moments that are too large, or that the real one lacks, and can choose the wrong order."], "caution": "Some of these results are doubtful; see the notes after them.", "values": {"band_gap_eV": 0.0, "gap_of_one_spin_eV": 4.17, "sizes_of_the_largest_moments_within_atomic_spheres_μB": {"Pt": 0.35}}, "structure": {"cell": {"a": 8.602}, "sites": [["Ra", "8c", 0.25, 0.25, 0.25], ["Nd", "4a", 0, 0, 0], ["Pt", "4b", 0.5, 0.5, 0.5], ["O", "24e", 0.269, 0, 0]], "relaxed_in": "r²SCAN", "starting_structure": "a guess, made by putting other elements into another crystal's structure, with its cell estimated from like compounds, by learned potentials and a fit to DFT's volumes"}, "ground_state": {"method": "r²SCAN", "program": "our DFT code", "energy_above_hull_meV_per_atom": 0, "band_gap_eV": 0.0, "magnetic_order_without_4f_moments": "ferromagnetic"}, "notes_on_the_results": {"notes": ["It is a half-metal in HSE06: the majority spin has a gap of 4.17 eV, with the Fermi level about 0.6 eV above the gap's lower edge.", "In r²SCAN it is a half-metal too.", "The remaining notes are on the crystal's structure and ground state.", "The Pt ions lie on a symmetry axis and, by a rough count from the net moment, may have their d level partly filled. Uniform strains that split it led to no clearly lower state, but no run started from a Jahn–Teller distortion that alternates from ion to ion. So r²SCAN could have missed a gap that needs such a distortion, or an order of the orbitals or charges.", "The ground state leaves out spin–orbit coupling, which is strong on Pt, and can change or remove the moments, and with them the order and any gap.", "A further run with spin–orbit coupling ended with markedly other moments than the ground state's, which may or may not be the coupling's doing."], "on_the_method": {"known_error": "In our tests HSE06 and r²SCAN disagreed on which magnets are half-metals, as on Co₂MnSi and Co₂FeSi, and we have no test of one spin's gap against measurement."}}, "run_times": {"this_property": ["Our DFT code, HSE06 single point with band energies, 2 runs (10 atoms, 5×5×5 k-mesh, bands at 5 k-points, spin-polarised): 8.1 to 11 min each on 32 vCPUs (Intel Xeon).", "Our DFT code, PBEsol+U single point, 6 runs (10 atoms, 16 k-points, spin-polarised): 6 to 14 s each on 4 vCPUs (Intel Xeon), summing to 60 s.", "Our DFT code, PBEsol+U search for the lowest filling of the orbitals (10 atoms, 16 k-points, spin-polarised, light settings): 26 s on 4 vCPUs (Intel Xeon).", "Together these used 10 vCPU-hours."]}}